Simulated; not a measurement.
{"title": "Ordered monolayers of R–COOH (R = octyl) on bare Al(111)", "method": "Plane-wave PAW DFT in VASP 6.6.1, at 0 K with no vibrations. rev-vdW-DF2 relaxed the structures, and r²SCAN+rVV10, optB88-vdW and BEEF-vdW are single points on those. The three vdW-DFs use VASP's recommended PAW datasets at 500 eV, and r²SCAN+rVV10 harder ones at 600 eV. The single points have real-space projectors, a dipole correction and on a metal a finer mesh of k-points than the relaxations. Smearing is Gaussian, of 0.15 eV on a metal and otherwise 0.03, and energies are extrapolated to none. At each density, rigid molecules with extended chains were packed from random starts, the learned potential PET-MAD-S with D3 relaxed and varied the best of those, and DFT relaxed the lowest few. The free molecule is the lowest of up to four conformers, with its chain extended.", "known_errors": "This kind of calculation missed our marks against measured monolayers, each of which was compared at its measured density, or else at the one with the lowest energy per molecule. For 33 layers the change of work function was off by 0.5 to 0.6 eV (69 to 87%, by the functional), mostly too negative, which is about as poor as guessing one value. Only 8 of those were measured from a clean face, and there rev-vdW-DF2 was off by 0.4 eV (56%). The tilts of 22 were off by 23° (109%), mostly too large. The thicknesses of 13 were off by 18%, and the densities of 18 by 19%, both mostly too small. The energies are unchecked. A second, harder search of 55 random layers found a packing over 0.1 eV lower for 3 of them, by up to 0.3 eV (16%). It moved their changes of work function, which depend strongly on the packing, by about 0.14 eV (12%) on average, and by up to 1.6 eV. Finer k-points moved 16 layers' energies by at most 0.02 eV (0.3% on average). The layer is a perfect crystal with at most three molecules in its cell, on a flat face. So small a cell can space the heads unevenly, which overstates a layer's crowding. A real layer has disordered chains, domains and pinholes, and may rebuild the face, as thiolates do on Cu, Ag and Au by binding adatoms. The search started from the stated form of the head, with acidic protons free to move, so another form may be lower. No barrier to forming the layer, or to its falling apart, was calculated. The energies leave out the entropy that a gas loses on binding, and any solvent, so they don't by themselves say which density forms. ", "face": {"name": "bare Al(111)", "made": "The slab was cut from the bulk crystal, with 4 atomic layers. The lowest 2 are held at the bulk's places. It keeps the lattice constants of r²SCAN+rVV10, and was relaxed again in each layer's own cell.", "known_error": "This slab is thin: in single points with six more planes, three layers bound 0.05 to 0.14 eV (3 to 4%) more weakly, and their changes of work function were up to 0.1 eV (8%) more negative."}, "molecule": {"formula": "C₉H₁₈O₂", "smiles": "OC(=O)CCCCCCCC", "R": "octyl"}, "equation": "R–COOH → RCOO* + ½ H₂", "notation": "* marks what is on the face, and a negative energy is downhill from the clean face and the gas. A tilt is from the face's normal, and the thickness runs from the clean face's highest atom to each molecule's highest, both other than H, and is averaged over the cell's molecules. The change of work function is that of the vacuum level over the face, against that under the slab.", "layers": [{"molecules_per_nm²": 4.84, "area_per_molecule_Å²": 20.7, "molecules_in_the_cell": 1, "k_points": "10×10", "energy_of_the_equation_per_molecule_eV": {"rev-vdW-DF2": -2.33, "r²SCAN+rVV10": -2.35, "optB88-vdW": -2.74, "BEEF-vdW": -2.06}, "energy_per_area_in_rev-vdW-DF2_eV_per_nm²": -11.3, "change_of_work_function_eV": {"rev-vdW-DF2": -1.91, "r²SCAN+rVV10": -2.07, "optB88-vdW": -1.86, "BEEF-vdW": -1.84}, "work_function_of_the_clean_slab_eV": {"rev-vdW-DF2": 4.3, "r²SCAN+rVV10": 4.21, "optB88-vdW": 4.26, "BEEF-vdW": 4.32}, "tilt_of_each_tail_degrees": [35], "thickness_Å": 11.1, "gauche_bonds_within_the_cell's_tails": 0, "each_molecule's_bonds_to_the_face_Å": ["O–Al 1.91, O–Al 1.94"], "packings_relaxed_with_the_potential": 58, "DFT's_other_packings_above_it_eV_per_molecule": [0.0, 0.1]}, {"molecules_per_nm²": 4.15, "area_per_molecule_Å²": 24.1, "molecules_in_the_cell": 2, "k_points": "4×9", "energy_of_the_equation_per_molecule_eV": {"rev-vdW-DF2": -2.38, "r²SCAN+rVV10": -2.35, "optB88-vdW": -2.78, "BEEF-vdW": -2.17}, "energy_per_area_in_rev-vdW-DF2_eV_per_nm²": -9.9, "change_of_work_function_eV": {"rev-vdW-DF2": -1.65, "r²SCAN+rVV10": -1.79, "optB88-vdW": -1.61, "BEEF-vdW": -1.58}, "work_function_of_the_clean_slab_eV": {"rev-vdW-DF2": 4.23, "r²SCAN+rVV10": 4.15, "optB88-vdW": 4.21, "BEEF-vdW": 4.27}, "tilt_of_each_tail_degrees": [44, 43], "thickness_Å": 10.3, "gauche_bonds_within_the_cell's_tails": 0, "each_molecule's_bonds_to_the_face_Å": ["O–Al 1.91, O–Al 1.93", "O–Al 1.92, O–Al 1.94"], "packings_relaxed_with_the_potential": 80, "DFT's_other_packings_above_it_eV_per_molecule": [0.06, 0.07]}, {"molecules_per_nm²": 3.63, "area_per_molecule_Å²": 27.6, "molecules_in_the_cell": 1, "k_points": "7×8", "energy_of_the_equation_per_molecule_eV": {"rev-vdW-DF2": -2.38, "r²SCAN+rVV10": -2.35, "optB88-vdW": -2.77, "BEEF-vdW": -2.15}, "energy_per_area_in_rev-vdW-DF2_eV_per_nm²": -8.6, "change_of_work_function_eV": {"rev-vdW-DF2": -1.49, "r²SCAN+rVV10": -1.62, "optB88-vdW": -1.46, "BEEF-vdW": -1.43}, "work_function_of_the_clean_slab_eV": {"rev-vdW-DF2": 4.25, "r²SCAN+rVV10": 4.17, "optB88-vdW": 4.23, "BEEF-vdW": 4.29}, "tilt_of_each_tail_degrees": [52], "thickness_Å": 9.2, "gauche_bonds_within_the_cell's_tails": 0, "each_molecule's_bonds_to_the_face_Å": ["O–Al 1.92, O–Al 1.93"], "packings_relaxed_with_the_potential": 73, "DFT's_other_packings_above_it_eV_per_molecule": [0.02, 0.06]}], "between_the_densities": {"molecules_per_nm²_with_the_lowest_energy_per_molecule": {"rev-vdW-DF2": 3.63, "r²SCAN+rVV10": 3.63, "optB88-vdW": 4.15, "BEEF-vdW": 4.15}, "one_density_is_within_0.05_eV_of_the_lowest_in_every_method": true, "energy_of_each_added_molecule_eV": {"from 3.63 to 4.15 per nm²": {"rev-vdW-DF2": -2.4, "r²SCAN+rVV10": -2.4, "optB88-vdW": -2.8, "BEEF-vdW": -2.3}, "from 4.15 to 4.84 per nm²": {"rev-vdW-DF2": -2.0, "r²SCAN+rVV10": -2.3, "optB88-vdW": -2.5, "BEEF-vdW": -1.4}}, "note": "An added molecule's energy is a small difference between two layers, which magnifies their errors several times."}, "structure_of_one_layer": {"molecules_per_nm²": 4.84, "cell_Å": [[-4.23, -2.442, 0.0], [0.0, -4.885, 0.0], [0.0, 0.0, 36.0]], "atoms_Å": ["Al -2.82 -3.26 1.00 held", "Al -1.41 -4.07 3.30 held", "Al -0.01 -0.03 5.70", "Al -2.81 -3.28 8.20", "Al -1.41 -0.81 1.00 held", "Al 0.00 -1.63 3.30 held", "Al -2.79 -4.86 5.70", "Al -1.38 -0.82 8.26", "Al 0.00 -3.26 1.00 held", "Al -2.82 -1.63 3.30 held", "Al -1.45 -2.41 5.77", "Al 0.03 -3.27 7.91", "O -2.65 -3.06 10.10", "C -2.07 -2.11 10.73", "O -1.51 -1.10 10.17", "C -2.08 -2.21 12.23", "C -3.42 -1.75 12.83", "C -3.54 -2.19 14.29", "C -4.83 -1.77 14.99", "C -4.94 -2.31 16.41", "C -6.22 -1.91 17.14", "C -6.32 -2.50 18.55", "C -7.58 -2.09 19.29", "H -1.93 -3.27 12.48", "H -1.24 -1.63 12.65", "H -3.50 -0.65 12.74", "H -4.24 -2.18 12.23", "H -2.68 -1.81 14.87", "H -3.46 -3.29 14.33", "H -5.70 -2.11 14.40", "H -4.90 -0.66 15.00", "H -4.87 -3.42 16.38", "H -4.06 -1.98 17.00", "H -6.27 -0.81 17.20", "H -7.10 -2.23 16.54", "H -6.28 -3.61 18.47", "H -5.43 -2.21 19.13", "H -8.49 -2.39 18.74", "H -7.62 -0.99 19.41", "H -7.63 -2.54 20.29"]}, "run_times": ["rev-vdW-DF2 relaxation of a molecule in VASP, with the learned potential PET-MAD-S choosing the steps, 2 runs (29 atoms): 282 to 550 s each on 32 vCPUs (AMD EPYC, Intel Xeon).", "single points of a molecule in VASP, in rev-vdW-DF2, optB88-vdW, BEEF-vdW (29 atoms): 417 s on 32 vCPUs (AMD EPYC).", "single points of a molecule in VASP, in r²SCAN+rVV10 (29 atoms): 352 s on 32 vCPUs (AMD EPYC).", "rev-vdW-DF2 relaxation of a molecule in VASP, with the learned potential PET-MAD-S choosing the steps (2 atoms): 160 s on 8 vCPUs (AMD EPYC).", "single points of a molecule in VASP, in rev-vdW-DF2, optB88-vdW, BEEF-vdW (2 atoms): 206 s on 8 vCPUs (AMD EPYC).", "single points of a molecule in VASP, in r²SCAN+rVV10 (2 atoms): 183 s on 8 vCPUs (AMD EPYC).", "search over packings with the learned potential PET-MAD-S and D3, 2 runs (40 to 44 atoms): 129 to 215 s each on 16 vCPUs (Intel Xeon).", "rev-vdW-DF2 relaxation in VASP, with the learned potential PET-MAD-S choosing the steps, 14 runs (12 to 44 atoms): 315 to 1,189 s each on 16 vCPUs (AMD EPYC, Intel Xeon).", "single points in VASP, in rev-vdW-DF2, optB88-vdW, BEEF-vdW, 8 runs (12 to 44 atoms): 394 to 1,161 s each on 16 vCPUs (AMD EPYC).", "single points in VASP, in r²SCAN+rVV10, 6 runs (12 to 84 atoms): 702 to 1,749 s each on 32 vCPUs (AMD EPYC).", "single points in VASP, in rev-vdW-DF2, with spin, 2 runs (40 to 44 atoms): 389 to 390 s each on 16 vCPUs (AMD EPYC).", "search over packings with the learned potential PET-MAD-S and D3 (84 atoms): 401 s on 32 vCPUs (Intel Xeon).", "rev-vdW-DF2 relaxation in VASP, with the learned potential PET-MAD-S choosing the steps, 3 runs (84 atoms): 1,095 to 1,404 s each on 32 vCPUs (AMD EPYC).", "single points in VASP, in rev-vdW-DF2, optB88-vdW, BEEF-vdW, 2 runs (84 atoms): 1,274 to 1,561 s each on 32 vCPUs (AMD EPYC).", "single points in VASP, in rev-vdW-DF2, with spin (84 atoms): 825 s on 32 vCPUs (AMD EPYC)."]}